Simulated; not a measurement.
{"material": "P6₃/mmc PdTe(10-10) on Fm-3m CrN(100)", "family": "metals on semiconductors and insulators", "design": {"substrate": "CrN", "film": "PdTe", "fit": 1}, "method": "One abrupt interface between two stoichiometric slabs in vacuum, at 0 K, with the film strained to the substrate. Indices are on the axes of each space group's standard setting. Each crystal was relaxed beforehand in r²SCAN+rVV10 in VASP. The learned potential PET-MAD ranked its faces and endings, and with D3 chose the arrangement, and but for magnetic metals and some other magnets set the film's thinning and inner displacements and each slab's far face, which DFT holds as they are. r²SCAN+rVV10 in our DFT code (PAW, 480 eV, dipole correction) relaxed up to 6 Å on each side of the interface, and the same atoms of each slab alone, for up to three pairs of endings. The values are those of the pair with the highest work of separation less the cost of its two cuts, which is the potential's less what the bare slabs gain in DFT. Band edges are those of the unstrained bulk crystals in HSE06, plus any spin–orbit shift from r²SCAN in VASP, lined up by the atoms' potentials in each slab's middle, and followed to the interface along any field there.", "check_against_measurements": {"summary": "The barriers were compared with published measurements on 249 pairs, whatever face was measured and with a pair's two barriers related by its measured gap, and were 0.45 eV off for electrons and 0.53 for holes (root mean square), with the largest misses on wide gaps. Their differences between two substrates under one metal beat predicting none, though for electrons only narrowly without the gaps of over 5 eV, but those between two metals on one substrate didn't: they were 0.44 eV off against 0.38, though 70% of those measured at 0.2 eV or more had the right sign. The works were compared with those of 62 pairs, mostly from liquid drops on ceramics or glass and then raised by 28% (the median by which the solid metals' calculated surface energies exceed their liquids' measured surface tensions), and were 0.76 J/m² too high on average, most of all on nitrides, SiC and diamond, and their differences were worse than predicting none (1.04 against 0.54 J/m²). The dipole is unchecked. Where two metals' barriers were calculated to differ by 0.65 eV or more, the measured difference was typically a third of that, so a ranking of metals is the calculation's, and may not hold in real contacts. The 25 electron barriers that were calculated at 0.6 eV or less, with 1.5 eV or more for holes, were 0.5 eV too low on average. About a fifth of the library was added after this comparison: most of its magnets, ordered alloys and semimetals, every crystal of over 24 atoms, and those with Pr, Nd or a noble gas. Eleven electron barriers with those metals, seven of them Cr's, were then 0.77 eV off, or 0.43 without Cr on BN, which was 2.2 eV too low. Three more were stopped unfinished.", "properties": {"electron barrier": {"bar": "missed, with an error in a change of substrate of 0.63 eV, against a bar of 0.40 and 1.31 for predicting no change", "least_change_taken_as_resolved": "0.65 eV"}, "hole barrier": {"bar": "missed, with an error in a change of substrate of 0.80 eV, against a bar of 0.40 and 1.71 for predicting no change", "least_change_taken_as_resolved": "0.8 eV"}}, "failed": {"a barrier's change between two metals on one substrate": "an error of 0.44 eV, against a bar of 0.40 and 0.38 for predicting no change", "work of separation": "an error in a change of 1.04 J/m², against a bar of 0.45 and 0.54 for predicting no change"}}, "known_limit": "Against measurements of liquid metals on crystals with a gap, this method's works of separation did worse than predicting no change. They are those of ideal, clean faces, and can be many times the measured ones, above all on diamond, SiC and nitrides. Our DFT code often warns that a k-mesh, which is shifted off Γ, lacks the crystal's symmetry. For 107 bulk crystals with that warning, the HSE06 gaps were within 0.1 eV of VASP's. Its effect on the slabs is untested.", "warnings": ["Real CrN has another antiferromagnetic order than this one.", "HSE06 can miss a magnet's gap by over 1 eV. It makes those of iron(III)'s and chromium(III)'s oxides too wide, and those of manganese(II)'s compounds too narrow.", "Nothing tests how far the two crystals would react in time, or whether this interface could be grown. Other faces, endings or oxygen contents can give very different values."], "substrate": {"formula": "CrN", "space_group": "Fm-3m", "lattice_lengths_A": [4.15, 4.15, 4.15], "face": "(100)", "cells_in_the_ending": 1, "outer_planes_before_relaxing": "Cr₂N₂, Cr₂N₂ at 2.1 Å", "on_the_relaxed_bare_face": "each element's outermost atom lies at a depth of 0.0 Å for N and 0.1 Å for Cr", "space_group_note": "The group is that without the spins. The cell was relaxed in a magnetic order of lower symmetry.", "hse06_gap_eV": 1.62, "r2scan_rvv10_gap_without_spin_orbit_coupling_eV": 0.29, "spin_orbit_coupling_included": false, "bare_ionisation_energy_eV": 4.91, "bare_electron_affinity_eV": 3.29}, "film": {"formula": "PdTe", "space_group": "P6_3/mmc", "lattice_lengths_A": [4.17, 4.17, 5.708], "face": "(10-10)", "cells_in_the_ending": 1, "outer_planes_before_relaxing": "Te, Pd₂ at 1.2 Å, Te at 2.4 Å", "on_the_relaxed_bare_face": "each element's outermost atom lies at a depth of 0.0 Å for Te and 1.3 Å for Pd", "note": "The lattice lengths are the unstrained crystal's, and the bare levels the strained film's.", "bare_work_function_eV": 4.96}, "fit": "3 cells of PdTe(10-10) on 4 of CrN(100), with [0001] along [01-1], in 68.8 Å² and 224 atoms; the film is strained by +1.0% and −4.5% in the plane and +3.0% along its normal", "values": {"electron_barrier_eV": 0.66, "hole_barrier_eV": 0.96, "work_of_separation_J_per_m2": 0.78, "shortest_distance_across_A": 2.74, "interface_dipole_eV": 1.01}, "standard_errors": {}, "definitions": {"electron_barrier_eV": "The substrate's conduction edge less the Fermi level.", "hole_barrier_eV": "The Fermi level less the substrate's valence edge.", "work_of_separation_J_per_m2": "The energy to part the interface into two relaxed slabs, with the film still strained.", "shortest_distance_across_A": "The shortest distance between an atom of the substrate and one of the film.", "interface_dipole_eV": "How far joining raises the film's levels against the substrate's, from where a common vacuum level puts them."}, "search": ["the learned potential PET-MAD, with D3's dispersion, relaxed 32 placings, and has a work of separation of 0.53 J/m² for this one", "CrN ends, before relaxing and in one cell of its face, in Cr₂N₂, Cr₂N₂ at 2.1 Å", "PdTe ends, before relaxing and in one cell of its face, in Te, Pd₂ at 1.2 Å, Te at 2.4 Å", "the potential has no spin, and was given Al in place of Cr", "in the search, magnetic CrN kept its bulk's structure throughout"], "other_endings": [], "bonding": "shortest distance across 2.74 Å (Te–Cr, the film's atom first); contacts within 1.17 times their covalent radii and 0.7 Å of both atoms' shortest: Te–Cr 4.4 per nm² at 2.74–2.82 Å", "magnetism": ["bulk CrN is antiferromagnetic, with 2.8 µB on Cr, which came lowest from 3 collinear starts in VASP's r²SCAN before it was relaxed, by 23 meV for each magnetic atom; longer and non-collinear orders weren't tried, and the real crystal's may differ", "in our DFT code's spheres, which differ from VASP's, its magnetic atoms nearest the interface have 2.2 to 2.4 µB on Cr, against 2.3 µB on Cr at the bare face; inside the slab they have 2.3 to 2.4 µB on Cr", "CrN's cells are counted as magnetic ones, and its slab's moments needn't cancel", "with spins started as in the bulk, the joined cell has −0.8 µB, and its parts 0.0"], "moments_of_the_structures_atoms_bohr_magnetons": [2.42, -0.0, -2.42, 0.0, 2.35, 0.04, -2.35, -0.04, 2.37, -0.0, -2.37, 0.0, 2.36, -0.0, -2.36, 0.0, 2.36, 0.0, -2.36, -0.0, 2.36, 0.0, -2.36, -0.0, 2.36, -0.0, -2.37, -0.0, 2.35, -0.0, -2.35, -0.0, 2.35, 0.0, -2.36, -0.01, 2.28, -0.03, -2.29, -0.01, 2.26, -0.01, -2.39, -0.03, 2.42, -0.0, -2.42, 0.0, 2.35, 0.04, -2.35, -0.04, 2.37, -0.0, -2.37, 0.0, 2.36, -0.0, -2.36, 0.0, 2.36, 0.0, -2.36, -0.0, 2.36, 0.0, -2.36, -0.0, 2.36, -0.0, -2.37, -0.0, 2.35, 0.0, -2.35, -0.0, 2.35, 0.0, -2.36, -0.01, 2.28, -0.03, -2.29, 0.0, 2.27, -0.01, -2.38, -0.03, 2.42, -0.0, -2.42, 0.0, 2.35, 0.04, -2.35, -0.04, 2.37, -0.0, -2.37, 0.0, 2.36, -0.0, -2.36, 0.0, 2.36, 0.0, -2.36, -0.0, 2.36, 0.0, -2.36, -0.0, 2.36, -0.0, -2.37, -0.0, 2.34, 0.0, -2.34, -0.0, 2.35, -0.0, -2.35, -0.01, 2.27, -0.04, -2.28, 0.02, 2.26, -0.02, -2.39, -0.03, 2.42, -0.0, -2.42, 0.0, 2.35, 0.04, -2.35, -0.04, 2.37, -0.0, -2.37, 0.0, 2.36, -0.0, -2.36, 0.0, 2.36, 0.0, -2.36, -0.0, 2.36, 0.0, -2.36, -0.0, 2.36, -0.0, -2.37, -0.0, 2.34, 0.0, -2.34, -0.0, 2.35, -0.0, -2.36, -0.01, 2.27, -0.03, -2.28, 0.0, 2.24, -0.02, -2.33, -0.03, -0.0, -0.0, -0.0, -0.0, 0.0, 0.0, -0.0, -0.0, -0.0, -0.0, 0.0, -0.0, 0.0, -0.01, -0.01, 0.01, -0.0, -0.0, -0.0, -0.0, -0.0, -0.0, -0.0, -0.0, 0.0, -0.0, -0.0, -0.0, -0.0, 0.0, 0.0, 0.02, -0.0, -0.0, -0.0, -0.0, 0.0, -0.0, -0.0, -0.0, 0.0, -0.0, 0.0, -0.0, 0.0, 0.0, 0.0, 0.01], "structure": {"cell_A": [[0.0, 5.765, 0.0], [-11.941, 0.0, 0.0], [0.0, 0.0, 50.4]], "symbols": "Cr N Cr N Cr N Cr N Cr N Cr N Cr N Cr N Cr N Cr N Cr N Cr N Cr N Cr N Cr N Cr N Cr N Cr N Cr N Cr N Cr N Cr N Cr N Cr N Cr N Cr N Cr N Cr N Cr N Cr N Cr N Cr N Cr N Cr N Cr N Cr N Cr N Cr N Cr N Cr N Cr N Cr N Cr N Cr N Cr N Cr N Cr N Cr N Cr N Cr N Cr N Cr N Cr N Cr N Cr N Cr N Cr N Cr N Cr N Cr N Cr N Cr N Cr N Cr N Cr N Cr N Cr N Cr N Cr N Cr N Cr N Cr N Cr N Cr N Cr N Cr N Cr N Cr N Cr N Cr N Cr N Cr N Cr N Cr N Cr N Cr N Cr N Cr N Te Pd Pd Te Te Pd Pd Te Te Pd Pd Te Te Pd Pd Te Te Pd Pd Te Te Pd Pd Te Te Pd Pd Te Te Pd Pd Te Te Pd Pd Te Te Pd Pd Te Te Pd Pd Te Te Pd Pd Te", "substrate_atoms": 176, "positions_from_the_learned_potential_A": [[-5.97, 1.84, 6.61], [-7.46, 3.28, 6.61], [-5.97, 4.72, 6.61], [-7.46, 0.4, 6.61], [-7.46, 3.38, 8.68], [-5.97, 4.83, 8.68], [-7.46, 0.5, 8.68], [-5.97, 1.94, 8.68], [-5.97, 4.93, 10.75], [-7.46, 0.61, 10.75], [-5.97, 2.05, 10.75], [-7.46, 3.49, 10.75], [-7.46, 0.71, 12.83], [-5.97, 2.15, 12.83], [-7.46, 3.59, 12.83], [-5.97, 5.03, 12.83], [-5.97, 2.26, 14.9], [-7.46, 3.7, 14.9], [-5.97, 5.14, 14.9], [-7.46, 0.82, 14.9], [-7.46, 3.8, 16.97], [-5.97, 5.24, 16.97], [-7.46, 0.92, 16.97], [-5.97, 2.36, 16.97], [-5.97, 5.35, 19.04], [-7.46, 1.02, 19.04], [-5.97, 2.47, 19.04], [-7.46, 3.91, 19.04], [-7.46, 1.13, 21.12], [-5.97, 2.57, 21.12], [-7.46, 4.01, 21.12], [-5.97, 5.45, 21.12], [-5.97, 2.67, 23.19], [-7.46, 4.12, 23.19], [-5.97, 5.56, 23.19], [-7.46, 1.23, 23.19], [-7.46, 4.22, 25.26], [-5.97, 5.66, 25.26], [-7.46, 1.34, 25.26], [-5.97, 2.78, 25.26], [-8.96, -0.0, 27.33], [-7.46, 1.44, 27.33], [-8.96, 2.88, 27.33], [-7.46, 4.32, 27.33], [-2.99, 1.84, 6.61], [-4.48, 3.28, 6.61], [-2.99, 4.72, 6.61], [-4.48, 0.4, 6.61], [-4.48, 3.38, 8.68], [-2.99, 4.83, 8.68], [-4.48, 0.5, 8.68], [-2.99, 1.94, 8.68], [-2.99, 4.93, 10.75], [-4.48, 0.61, 10.75], [-2.99, 2.05, 10.75], [-4.48, 3.49, 10.75], [-4.48, 0.71, 12.83], [-2.99, 2.15, 12.83], [-4.48, 3.59, 12.83], [-2.99, 5.03, 12.83], [-2.99, 2.26, 14.9], [-4.48, 3.7, 14.9], [-2.99, 5.14, 14.9], [-4.48, 0.82, 14.9], [-4.48, 3.8, 16.97], [-2.99, 5.24, 16.97], [-4.48, 0.92, 16.97], [-2.99, 2.36, 16.97], [-2.99, 5.35, 19.04], [-4.48, 1.02, 19.04], [-2.99, 2.47, 19.04], [-4.48, 3.91, 19.04], [-4.48, 1.13, 21.12], [-2.99, 2.57, 21.12], [-4.48, 4.01, 21.12], [-2.99, 5.45, 21.12], [-2.99, 2.67, 23.19], [-4.48, 4.12, 23.19], [-2.99, 5.56, 23.19], [-4.48, 1.23, 23.19], [-4.48, 4.22, 25.26], [-2.99, 5.66, 25.26], [-4.48, 1.34, 25.26], [-2.99, 2.78, 25.26], [-5.97, -0.0, 27.33], [-4.48, 1.44, 27.33], [-5.97, 2.88, 27.33], [-4.48, 4.32, 27.33], [-0.0, 1.84, 6.61], [-1.49, 3.28, 6.61], [-0.0, 4.72, 6.61], [-1.49, 0.4, 6.61], [-1.49, 3.38, 8.68], [-0.0, 4.83, 8.68], [-1.49, 0.5, 8.68], [-0.0, 1.94, 8.68], [-0.0, 4.93, 10.75], [-1.49, 0.61, 10.75], [-0.0, 2.05, 10.75], [-1.49, 3.49, 10.75], [-1.49, 0.71, 12.83], [-0.0, 2.15, 12.83], [-1.49, 3.59, 12.83], [-0.0, 5.03, 12.83], [-0.0, 2.26, 14.9], [-1.49, 3.7, 14.9], [-0.0, 5.14, 14.9], [-1.49, 0.82, 14.9], [-1.49, 3.8, 16.97], [-0.0, 5.24, 16.97], [-1.49, 0.92, 16.97], [-0.0, 2.36, 16.97], [-0.0, 5.35, 19.04], [-1.49, 1.02, 19.04], [-0.0, 2.47, 19.04], [-1.49, 3.91, 19.04], [-1.49, 1.13, 21.12], [-0.0, 2.57, 21.12], [-1.49, 4.01, 21.12], [-0.0, 5.45, 21.12], [-0.0, 2.67, 23.19], [-1.49, 4.12, 23.19], [-0.0, 5.56, 23.19], [-1.49, 1.23, 23.19], [-1.49, 4.22, 25.26], [0.0, 5.66, 25.26], [-1.49, 1.34, 25.26], [-0.0, 2.78, 25.26], [-2.99, -0.0, 27.33], [-1.49, 1.44, 27.33], [-2.99, 2.88, 27.33], [-1.49, 4.32, 27.33], [-8.96, 1.84, 6.61], [-10.45, 3.28, 6.61], [-8.96, 4.72, 6.61], [-10.45, 0.4, 6.61], [-10.45, 3.38, 8.68], [-8.96, 4.83, 8.68], [-10.45, 0.5, 8.68], [-8.96, 1.94, 8.68], [-8.96, 4.93, 10.75], [-10.45, 0.61, 10.75], [-8.96, 2.05, 10.75], [-10.45, 3.49, 10.75], [-10.45, 0.71, 12.83], [-8.96, 2.15, 12.83], [-10.45, 3.59, 12.83], [-8.96, 5.03, 12.83], [-8.96, 2.26, 14.9], [-10.45, 3.7, 14.9], [-8.96, 5.14, 14.9], [-10.45, 0.82, 14.9], [-10.45, 3.8, 16.97], [-8.96, 5.24, 16.97], [-10.45, 0.92, 16.97], [-8.96, 2.36, 16.97], [-8.96, 5.35, 19.04], [-10.45, 1.02, 19.04], [-8.96, 2.47, 19.04], [-10.45, 3.91, 19.04], [-10.45, 1.13, 21.12], [-8.96, 2.57, 21.12], [-10.45, 4.01, 21.12], [-8.96, 5.45, 21.12], [-8.96, 2.67, 23.19], [-10.45, 4.12, 23.19], [-8.96, 5.56, 23.19], [-10.45, 1.23, 23.19], [-10.45, 4.22, 25.26], [-8.96, 5.66, 25.26], [-10.45, 1.34, 25.26], [-8.96, 2.78, 25.26], [0.0, 0.0, 27.33], [-10.45, 1.44, 27.33], [-11.94, 2.88, 27.33], [-10.45, 4.32, 27.33], [-0.03, 0.01, 43.79], [-2.02, 4.37, 42.51], [-2.02, 1.42, 42.52], [-4.01, 2.9, 41.42], [-2.03, 0.02, 40.08], [-0.04, 4.34, 38.86], [-0.04, 1.47, 38.86], [-2.03, 2.91, 37.6], [-0.04, 0.02, 36.42], [-2.01, 4.36, 35.14], [-2.01, 1.45, 35.15], [-4.0, 2.9, 33.96], [-1.98, 5.77, 32.55], [-0.01, 4.3, 31.36], [-0.02, 1.47, 31.37], [-2.13, 2.88, 30.23], [-4.01, 0.01, 43.79], [-6.0, 4.37, 42.51], [-6.0, 1.42, 42.52], [-7.99, 2.9, 41.42], [-6.01, 0.02, 40.08], [-4.02, 4.34, 38.86], [-4.02, 1.47, 38.86], [-6.01, 2.91, 37.6], [-4.02, 0.02, 36.42], [-6.01, 4.35, 35.17], [-6.01, 1.46, 35.17], [-8.01, 2.9, 33.96], [-5.99, 0.01, 32.68], [-4.01, 4.31, 31.53], [-4.01, 1.45, 31.53], [-5.99, 2.88, 30.28], [-7.99, 0.01, 43.79], [-9.98, 4.37, 42.51], [-9.98, 1.42, 42.52], [-0.03, 2.9, 41.42], [-9.99, 0.02, 40.08], [-8.0, 4.34, 38.86], [-8.0, 1.47, 38.86], [-9.99, 2.91, 37.6], [-8.0, 0.02, 36.42], [-10.01, 4.36, 35.15], [-10.01, 1.45, 35.15], [-0.03, 2.89, 33.89], [-10.01, 0.0, 32.55], [-7.97, 4.31, 31.53], [-7.98, 1.45, 31.53], [-9.84, 2.88, 30.23]], "relaxed_positions_A": [[-5.97, 1.84, 6.61], [-7.46, 3.28, 6.61], [-5.97, 4.72, 6.61], [-7.46, 0.4, 6.61], [-7.46, 3.38, 8.68], [-5.97, 4.83, 8.68], [-7.46, 0.5, 8.68], [-5.97, 1.94, 8.68], [-5.97, 4.93, 10.75], [-7.46, 0.61, 10.75], [-5.97, 2.05, 10.75], [-7.46, 3.49, 10.75], [-7.46, 0.71, 12.83], [-5.97, 2.15, 12.83], [-7.46, 3.59, 12.83], [-5.97, 5.03, 12.83], [-5.97, 2.26, 14.9], [-7.46, 3.7, 14.9], [-5.97, 5.14, 14.9], [-7.46, 0.82, 14.9], [-7.46, 3.8, 16.97], [-5.97, 5.24, 16.97], [-7.46, 0.92, 16.97], [-5.97, 2.36, 16.97], [-5.97, 5.35, 19.04], [-7.46, 1.02, 19.04], [-5.97, 2.47, 19.04], [-7.46, 3.91, 19.04], [-7.46, 1.13, 21.12], [-5.97, 2.57, 21.12], [-7.46, 4.01, 21.12], [-5.97, 5.45, 21.12], [-5.97, 2.67, 23.2], [-7.46, 4.12, 23.17], [-5.97, 5.55, 23.19], [-7.46, 1.23, 23.17], [-7.46, 4.21, 25.28], [-5.97, 5.66, 25.29], [-7.46, 1.35, 25.27], [-5.97, 2.78, 25.27], [-8.95, 0.01, 27.26], [-7.47, 1.43, 27.29], [-8.99, 2.88, 27.34], [-7.47, 4.34, 27.29], [-2.99, 1.84, 6.61], [-4.48, 3.28, 6.61], [-2.99, 4.72, 6.61], [-4.48, 0.4, 6.61], [-4.48, 3.38, 8.68], [-2.99, 4.83, 8.68], [-4.48, 0.5, 8.68], [-2.99, 1.94, 8.68], [-2.99, 4.93, 10.75], [-4.48, 0.61, 10.75], [-2.99, 2.05, 10.75], [-4.48, 3.49, 10.75], [-4.48, 0.71, 12.83], [-2.99, 2.15, 12.83], [-4.48, 3.59, 12.83], [-2.99, 5.03, 12.83], [-2.99, 2.26, 14.9], [-4.48, 3.7, 14.9], [-2.99, 5.14, 14.9], [-4.48, 0.82, 14.9], [-4.48, 3.8, 16.97], [-2.99, 5.24, 16.97], [-4.48, 0.92, 16.97], [-2.99, 2.36, 16.97], [-2.99, 5.35, 19.04], [-4.48, 1.02, 19.04], [-2.99, 2.47, 19.04], [-4.48, 3.91, 19.04], [-4.48, 1.13, 21.12], [-2.99, 2.57, 21.12], [-4.48, 4.01, 21.12], [-2.99, 5.45, 21.12], [-2.99, 2.67, 23.19], [-4.48, 4.12, 23.17], [-2.99, 5.55, 23.18], [-4.48, 1.23, 23.17], [-4.48, 4.21, 25.28], [-2.99, 5.66, 25.28], [-4.48, 1.35, 25.27], [-2.99, 2.78, 25.26], [-5.97, 0.01, 27.27], [-4.47, 1.43, 27.29], [-5.97, 2.89, 27.36], [-4.47, 4.34, 27.29], [0.0, 1.84, 6.61], [-1.49, 3.28, 6.61], [0.0, 4.72, 6.61], [-1.49, 0.4, 6.61], [-1.49, 3.38, 8.68], [0.0, 4.83, 8.68], [-1.49, 0.5, 8.68], [0.0, 1.94, 8.68], [0.0, 4.93, 10.75], [-1.49, 0.61, 10.75], [0.0, 2.05, 10.75], [-1.49, 3.49, 10.75], [-1.49, 0.71, 12.83], [0.0, 2.15, 12.83], [-1.49, 3.59, 12.83], [0.0, 5.03, 12.83], [0.0, 2.26, 14.9], [-1.49, 3.7, 14.9], [0.0, 5.14, 14.9], [-1.49, 0.82, 14.9], [-1.49, 3.8, 16.97], [0.0, 5.24, 16.97], [-1.49, 0.92, 16.97], [0.0, 2.36, 16.97], [0.0, 5.35, 19.04], [-1.49, 1.02, 19.04], [0.0, 2.47, 19.04], [-1.49, 3.91, 19.04], [-1.49, 1.13, 21.12], [0.0, 2.57, 21.12], [-1.49, 4.01, 21.12], [0.0, 5.45, 21.12], [-0.0, 2.67, 23.18], [-1.49, 4.12, 23.16], [-0.0, 5.55, 23.17], [-1.49, 1.23, 23.17], [-1.5, 4.22, 25.25], [-0.0, 5.66, 25.27], [-1.5, 1.35, 25.25], [-0.0, 2.77, 25.27], [-2.99, 0.01, 27.26], [-1.48, 1.42, 27.26], [-2.96, 2.88, 27.35], [-1.48, 4.34, 27.26], [-8.96, 1.84, 6.61], [-10.45, 3.28, 6.61], [-8.96, 4.72, 6.61], [-10.45, 0.4, 6.61], [-10.45, 3.38, 8.68], [-8.96, 4.83, 8.68], [-10.45, 0.5, 8.68], [-8.96, 1.94, 8.68], [-8.96, 4.93, 10.75], [-10.45, 0.61, 10.75], [-8.96, 2.05, 10.75], [-10.45, 3.49, 10.75], [-10.45, 0.71, 12.83], [-8.96, 2.15, 12.83], [-10.45, 3.59, 12.83], [-8.96, 5.03, 12.83], [-8.96, 2.26, 14.9], [-10.45, 3.7, 14.9], [-8.96, 5.14, 14.9], [-10.45, 0.82, 14.9], [-10.45, 3.8, 16.97], [-8.96, 5.24, 16.97], [-10.45, 0.92, 16.97], [-8.96, 2.36, 16.97], [-8.96, 5.35, 19.04], [-10.45, 1.02, 19.04], [-8.96, 2.47, 19.04], [-10.45, 3.91, 19.04], [-10.45, 1.13, 21.12], [-8.96, 2.57, 21.12], [-10.45, 4.01, 21.12], [-8.96, 5.45, 21.12], [-8.95, 2.67, 23.19], [-10.45, 4.12, 23.16], [-8.95, 5.55, 23.18], [-10.45, 1.23, 23.17], [-10.44, 4.22, 25.25], [-8.95, 5.66, 25.28], [-10.45, 1.35, 25.24], [-8.95, 2.78, 25.26], [-0.0, 0.01, 27.25], [-10.46, 1.42, 27.26], [-11.94, 2.89, 27.27], [-10.46, 4.34, 27.26], [-0.02, -0.0, 43.6], [-2.01, 4.35, 42.32], [-2.01, 1.41, 42.32], [-4.0, 2.88, 41.22], [-2.02, 0.01, 39.88], [-0.03, 4.32, 38.67], [-0.03, 1.46, 38.67], [-2.02, 2.9, 37.41], [-0.03, 0.01, 36.23], [-2.01, 4.35, 34.93], [-2.01, 1.44, 34.93], [-3.99, 2.89, 33.77], [-1.98, 5.78, 32.38], [-0.02, 4.32, 31.21], [-0.02, 1.46, 31.21], [-2.15, 2.89, 30.04], [-4.0, -0.0, 43.6], [-5.99, 4.35, 42.32], [-5.99, 1.41, 42.32], [-7.98, 2.88, 41.22], [-6.0, 0.01, 39.88], [-4.01, 4.32, 38.67], [-4.01, 1.46, 38.67], [-6.0, 2.9, 37.41], [-4.01, 0.01, 36.23], [-6.0, 4.34, 34.97], [-6.0, 1.45, 34.97], [-8.0, 2.89, 33.77], [-5.99, 0.01, 32.49], [-4.01, 4.34, 31.34], [-4.01, 1.44, 31.34], [-5.99, 2.9, 30.1], [-7.98, -0.0, 43.6], [-9.97, 4.35, 42.32], [-9.97, 1.41, 42.32], [-0.02, 2.88, 41.22], [-9.98, 0.01, 39.88], [-7.99, 4.32, 38.67], [-7.99, 1.46, 38.67], [-9.98, 2.9, 37.41], [-7.99, 0.01, 36.23], [-9.99, 4.35, 34.93], [-9.99, 1.44, 34.93], [-0.03, 2.89, 33.69], [-10.0, 0.01, 32.37], [-7.97, 4.34, 31.34], [-7.97, 1.44, 31.34], [-9.83, 2.89, 30.03]], "largest_force_eV_per_A": 0.019}, "run_times": ["structure search with the learned potential PET-MAD and D3 (224 atoms): 253 s on 16 vCPUs (AMD EPYC).", "r²SCAN+rVV10 potentials and edges of a bulk crystal in our DFT code (4 atoms): 5 s on 16 vCPUs (AMD EPYC).", "HSE06 band edges of a bulk crystal in our DFT code (4 atoms): 26 s on 16 vCPUs (Intel Xeon).", "r²SCAN+rVV10 relaxation of a slab in our DFT code, 2 runs (224 atoms): 2,151 to 3,678 s each on 60 vCPUs (Intel Xeon).", "r²SCAN+rVV10 single point of a slab in our DFT code, 2 runs (176 to 224 atoms): 166 to 587 s each on 60 vCPUs (AMD EPYC, Intel Xeon).", "r²SCAN+rVV10 relaxation of a slab in our DFT code, 2 runs (48 to 176 atoms): 193 to 876 s each on 16 vCPUs (AMD EPYC, Intel Xeon).", "r²SCAN+rVV10 single point of a slab in our DFT code (48 atoms): 66 s on 16 vCPUs (Intel Xeon)."]}